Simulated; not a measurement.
{"film": "amorphous In–Ga–Zn oxide (In:Ga:Zn = 2:3:1)", "defect": "an oxygen vacancy", "series": "Oxygen vacancies in amorphous In–Ga–Zn oxide (In:Ga:Zn = 2:3:1), from site to site", "method": "Plane-wave PAW DFT in our DFT code, at the one k-point (¼, ¼, ¼) and at the film's own fixed lattice. r²SCAN found the structures, with the middle of a smooth cutoff at 330 eV in the searches and then at 540 eV. HSE06, DD-PBE0 and HISS are single points at those structures, at 510 eV. DD-PBE0 has 1/ε∞ = 0.282 of exact exchange, by the film's calculated ε∞, and HISS is a double range-separated hybrid. An even number of electrons was relaxed without spin, and then tested for a lower magnetic state in r²SCAN, but in the hybrids only at saddles with a narrow gap. \"HSE06, relaxed\" is no single point, but has each structure converged again in HSE06. At each charge DFT relaxed starting structures about the site, and for a full shell that stayed there a learned potential proposed more. The lowest form at the site was taken, which needn't be the lowest in the cell. Where hops were searched, it then settled, step by step, into any lower minimum that it reaches with its electrons kept, either over less than 0.2 eV or, if that minimum is no hop away, by a way no higher than its lowest hop. Values are for the settled form unless they say otherwise. A vacancy lies at that O site of the perfect film which is left over when all O are matched to those by the least movement, so it can move while trapped electrons stay on some of the same metals. An ionised one often settles at another site, and its main level then includes that move. Annealing, which wasn't done, would let an ionised one find lower sites and the glass close up further about it, and so raise its levels. A hop moves an O or H by over 1.5 Å to another site, or changes what an H is bonded to. It keeps any trapped electrons at every minimum and saddle on its way, and in r²SCAN has a barrier back of at least 0.15 eV. Its barrier is r²SCAN's highest saddle over the start, with no zero-point energy or correction for images. Where it has several, those within 0.1 eV of that one were tested too, and some lower ones, as where its prefactor is large. Its rate adds the waiting time over any of them that lengthens the wait by a quarter or more in some method. An untested one may still be the slowest. A rate is along that one way, and counts no time in any minimum but the start. A hop's end may fall further. A single hop may be undone, so these aren't the activation energies of diffusion. Climbing-image nudged elastic bands (NEBs) ran towards the likeliest neighbouring minima. A saddle was sought at each hump, and any that converged was relaxed down both sides, until saddles, or NEBs with no hump, joined the two ends, or a few rounds had run. The lowest hops found are given, with each sort of end in turn. Rates are from harmonic transition-state theory with quantum modes and no thermal expansion, times Skodje and Truhlar's tunnelling factor for a parabolic barrier. A prefactor is one saddle's rate divided by exp(−barrier/kT), so it includes the zero-point energy, which the barrier leaves out. Every method's rate has r²SCAN's prefactor, in which any other mode within 15 cm⁻¹ of zero counts as 15. The modes are the whole cell's, at the lower cutoff. Structures and charges are r²SCAN's. In, Ga and Zn count as bonded to O within 2.65, 2.35 and 2.5 Å, and to H within 2.45, 2.2 and 2.25. A bond to O is broken or made if it passes that by 0.15 Å on both sides. Coordinates are in Å from the O, the vacant site, the H or the middle of two H.", "film's_making": "The film is modelled by 8 cubic, periodic and stoichiometric cells of 174 atoms, with no surface and no hydrogen of their own. A learned potential cooled each from a melt, at 10 K/ps from 1,900 to 700 K, at no pressure. r²SCAN relaxed the cells to zero pressure, though a cube keeps a shear stress of about 1 GPa, and aged them: it put a vacancy (neutral, and +2) or a proton at each O, or a hydride beside each metal atom, relaxed, undid that and relaxed again, and kept any form that was over 0.04 eV lower with no O–O or metal–metal bond. A wider search can still find lower ones. A sputtered or ALD film isn't made so, and its structure may differ.", "known_errors": "At 34 sites r²SCAN's search was repeated with twice the effort and another seed. Of their 50 lowest barriers, 37 stayed within 0.05 eV. The rest moved by a median of 24%, and three several-fold, mostly as the defect began in another form. At the full cutoff and with opposite finite differences, 12 hops' r²SCAN prefactors moved by 0.08 of a decade (root mean square; 20%), but the harmonic approximation itself wasn't tested. Converged again in cells eight times as large, in r²SCAN at the lower cutoff, 61 barriers moved by 0.10 eV (root mean square; 12% of their mean), and most where the defect rearranges the film widely. Nine more had saddles whose filled level lay over r²SCAN's conduction edge or within 0.3 eV of it, and at least four of those ionised. Even with their electrons kept at the defect, the nine fell by 25% on average (17% in HSE06 at those structures), and two by over 75%. At the same structures, 31 r²SCAN barriers differed in VASP by 0.05 eV (root mean square; 6%). Against the RPA at the same structures, 36 barriers of defects with H were on average 12% lower in r²SCAN, and 7 to 8% in HSE06 and DD-PBE0, while HISS's scattered by 12%. For 24 of bare vacancies, the root mean square difference was 5% in HSE06 and DD-PBE0, 10% in r²SCAN and 14% in HISS. ", "lab_check": "We found no measured barrier or rate that is known to be this defect's, so these values are unchecked. Models of films' anneals and transistors' drift that were built on like calculations have missed their tests against measurements.", "cell": {"atoms": "In24 Ga36 Zn12 O102", "side_Å": 12.95, "film's_density_g/cm³": 5.81}, "site": "cell 5, site 133 (In2GaZn), an O that was chosen at random, apart from its cell's others", "charges": [{"charge": "+2", "start": {"vacant_O_site_in_the_perfect_film": {"its_metals_(and_how_many_O_each_has)": "Ga at 1.89 Å (4 O), Zn at 2.11 Å (5 O), In at 2.19 Å (6 O), In at 2.43 Å (5 O)", "Bader_charge_e": -1.29, "electron's_potential_energy_over_the_mean_at_O_eV": 0.68}}, "search": "11 relaxations at neighbouring places, 22 NEBs and 22 saddles", "hops": [{"hop": "the vacancy moves", "saddles_on_the_way": 3, "film's_change": {"furthest_move": "O by 2.60 Å", "move_over_0.5_Å": "4 O, 2 Ga and 1 Zn", "bonds_broken": "3 Ga–O and 2 Zn–O", "bonds_made": "1 In–O, 2 Ga–O and 2 Zn–O"}, "saddle": {"its_unstable_mode_moves_most": "O", "moving_O's_metals": "Ga at 1.74 Å (3 O), In at 2.07 Å (6 O), Zn at 2.39 Å (5 O)", "atoms_within_3.5_Å_of_the_moving_O_xyz": "O 0.00 0.00 0.00; Ga 0.64 -0.09 -1.61; In -0.49 -1.57 1.26; Zn -1.10 1.71 1.26; O -0.08 0.43 2.37; Ga 1.68 0.85 1.75; O 1.97 2.06 0.46; O 1.27 -1.64 -2.32; O -0.81 -3.02 -0.30; O 0.88 1.17 -2.80; O -0.63 3.14 0.09; O -2.81 -1.37 0.83; O 1.20 -2.81 1.65", "imaginary_wavenumber_cm⁻¹": 112}, "end": {"metals_about_the_emptied_site": "InGa2Zn"}, "end_over_the_start_eV": {"r²SCAN": 0.67, "HSE06": 0.74, "DD-PBE0": 0.75, "HISS": 0.79, "HSE06, relaxed": 0.73}, "barrier_eV": {"r²SCAN": 0.95, "HSE06": 1.01, "DD-PBE0": 1.03, "HISS": 1.08, "HSE06, relaxed": 1.01}, "barrier's_range_across_methods": {"eV": 0.13, "percent_of_their_mean": 13}, "zero-point_change_eV": -0.04, "rates": {"100 °C": {"prefactor_THz": 41.0, "log10_of_the_rate_per_second": {"r²SCAN": 0.7, "HSE06": 0.0, "DD-PBE0": -0.2, "HISS": -1.0, "HSE06, relaxed": -0.1}, "range_in_decades": 1.8}, "250 °C": {"prefactor_THz": 38.0, "log10_of_the_rate_per_second": {"r²SCAN": 4.4, "HSE06": 3.9, "DD-PBE0": 3.7, "HISS": 3.1, "HSE06, relaxed": 3.8}, "range_in_decades": 1.2}, "400 °C": {"prefactor_THz": 37.0, "log10_of_the_rate_per_second": {"r²SCAN": 6.4, "HSE06": 6.0, "DD-PBE0": 5.9, "HISS": 5.5, "HSE06, relaxed": 6.0}, "range_in_decades": 1.0}}}, {"hop": "the vacancy moves", "saddles_on_the_way": 1, "film's_change": {"furthest_move": "O by 1.92 Å", "move_over_0.5_Å": "9 O, 2 Zn and 3 Ga", "bonds_broken": "4 In–O, 5 Ga–O and 5 Zn–O", "bonds_made": "1 In–O, 4 Ga–O and 2 Zn–O"}, "saddle": {"its_unstable_mode_moves_most": "O", "moving_O's_metals": "Zn at 1.86 Å (4 O), In at 2.03 Å (5 O), Ga at 2.05 Å (5 O)", "atoms_within_3.5_Å_of_the_moving_O_xyz": "O 0.00 0.00 0.00; Zn -1.21 1.42 0.10; In -0.24 -1.98 0.36; Ga 1.93 0.42 0.55; O 2.25 -1.01 -0.72; O 1.87 1.64 -0.92; Ga 1.59 -0.06 -2.16; O 1.26 1.52 2.02; O 0.54 -1.45 2.38; Ga 0.56 0.25 3.08; O -0.75 2.86 -1.09; O -0.91 -3.01 -1.35; O -1.95 2.24 1.78", "imaginary_wavenumber_cm⁻¹": 90}, "end": {"metals_about_the_emptied_site": "InGa2Zn"}, "end_over_the_start_eV": {"r²SCAN": -0.27, "HSE06": -0.37, "DD-PBE0": -0.35, "HISS": -0.4, "HSE06, relaxed": -0.37}, "barrier_eV": {"r²SCAN": 0.99, "HSE06": 0.91, "DD-PBE0": 0.92, "HISS": 0.89, "HSE06, relaxed": 0.91}, "barrier's_range_across_methods": {"eV": 0.09, "percent_of_their_mean": 10}, "zero-point_change_eV": -0.03, "rates": {"100 °C": {"prefactor_THz": 600.0, "log10_of_the_rate_per_second": {"r²SCAN": 1.5, "HSE06": 2.5, "DD-PBE0": 2.4, "HISS": 2.7, "HSE06, relaxed": 2.5}, "range_in_decades": 1.3}, "250 °C": {"prefactor_THz": 630.0, "log10_of_the_rate_per_second": {"r²SCAN": 5.3, "HSE06": 6.0, "DD-PBE0": 5.9, "HISS": 6.2, "HSE06, relaxed": 6.1}, "range_in_decades": 0.9}, "400 °C": {"prefactor_THz": 640.0, "log10_of_the_rate_per_second": {"r²SCAN": 7.4, "HSE06": 8.0, "DD-PBE0": 7.9, "HISS": 8.1, "HSE06, relaxed": 8.0}, "range_in_decades": 0.7}}}, {"hop": "the vacancy moves", "saddles_on_the_way": 1, "film's_change": {"furthest_move": "O by 2.92 Å", "move_over_0.5_Å": "3 O, 2 Ga and 1 In", "bonds_broken": "1 In–O and 3 Ga–O", "bonds_made": "2 In–O and 2 Ga–O"}, "saddle": {"its_unstable_mode_moves_most": "O", "moving_O's_metals": "Ga at 1.87 Å (4 O), Zn at 1.88 Å (4 O)", "atoms_within_3.5_Å_of_the_moving_O_xyz": "O 0.00 0.00 0.00; Ga 1.09 -1.34 -0.71; Zn -0.78 -0.03 1.71; O 2.50 0.31 0.84; O -2.60 0.43 0.61; O 1.53 -0.45 -2.26; In 1.63 2.20 0.71; Ga 0.38 0.91 -2.65; O -1.47 0.91 -2.26; Ga -2.23 1.66 -0.73; O 1.76 -2.33 0.72; O 0.27 -1.40 2.65; O 1.00 2.42 -1.77; Ga 2.19 -1.03 2.06", "imaginary_wavenumber_cm⁻¹": 81}, "end": {"metals_about_the_emptied_site": "InGaZn"}, "end_over_the_start_eV": {"r²SCAN": 0.61, "HSE06": 0.63, "DD-PBE0": 0.65, "HISS": 0.7, "HSE06, relaxed": 0.63}, "barrier_eV": {"r²SCAN": 1.56, "HSE06": 1.63, "DD-PBE0": 1.66, "HISS": 1.78, "HSE06, relaxed": 1.62}, "barrier's_range_across_methods": {"eV": 0.23, "percent_of_their_mean": 14}, "zero-point_change_eV": -0.03, "rates": {"100 °C": {"prefactor_THz": 32.0, "log10_of_the_rate_per_second": {"r²SCAN": -7.5, "HSE06": -8.5, "DD-PBE0": -9.0, "HISS": -10.6, "HSE06, relaxed": -8.4}, "range_in_decades": 3.1}, "250 °C": {"prefactor_THz": 28.0, "log10_of_the_rate_per_second": {"r²SCAN": -1.5, "HSE06": -2.2, "DD-PBE0": -2.6, "HISS": -3.7, "HSE06, relaxed": -2.1}, "range_in_decades": 2.2}, "400 °C": {"prefactor_THz": 27.0, "log10_of_the_rate_per_second": {"r²SCAN": 1.8, "HSE06": 1.3, "DD-PBE0": 1.0, "HISS": 0.1, "HSE06, relaxed": 1.3}, "range_in_decades": 1.7}}}]}, {"charge": "0", "start": {"vacant_O_site_in_the_perfect_film": {"its_metals_(and_how_many_O_each_has)": "Ga at 1.89 Å (4 O), Zn at 2.11 Å (5 O), In at 2.19 Å (6 O), In at 2.43 Å (5 O)", "Bader_charge_e": -1.29, "electron's_potential_energy_over_the_mean_at_O_eV": 0.68}, "trapped_electrons": {"of_the_highest_filled_level": "Ga with 3 O has 20% (and gains 0.58 e), In with 4 O has 19% (and gains 0.58 e)", "closest_of_those_metals": "Ga–In at 2.59 Å, against 2.91 in the perfect film"}}, "search": "12 relaxations at neighbouring places, 11 NEBs and 20 saddles", "ionising": "It can give electrons to the conduction band. In r²SCAN the lowest such way found has its top 0.21 eV over the start. That is only an upper bound, and has no rate, since the band lies well over its true edge at this k-point.", "hops": "None with a converged saddle and its electrons trapped all the way was found within about 3.5 eV, which doesn't show that there is none."}], "note_on_the_runs": "A run of rough relaxations has up to four, with the time of all and the steps of the longest.", "run_times": ["rough r²SCAN relaxations of a search, in our DFT code, 6 runs (173 atoms): 458 to 623 s each on 4 vCPUs (AMD EPYC).", "rough r²SCAN bands, with their saddles and descents, in our DFT code, 33 runs (173 atoms): 308 to 5,762 s each on 4 vCPUs (AMD EPYC, Intel Xeon).", "r²SCAN saddle search and single point, in our DFT code, 4 runs (173 atoms): 212 to 480 s each on 8 vCPUs (AMD EPYC).", "single points in HSE06, DD-PBE0, HISS, with the search for lower states, in our DFT code, 6 runs (173 atoms): 43 to 54 s each on one H100.", "HSE06 saddle search and single point, in our DFT code, 3 runs (173 atoms): 32 to 35 s each on one H100.", "r²SCAN relaxation and single point, in our DFT code, 3 runs (173 atoms): 212 to 272 s each on 8 vCPUs (AMD EPYC).", "HSE06 relaxation and single point, in our DFT code, 3 runs (173 atoms): 24 to 26 s each on one H100.", "the whole cell's rough r²SCAN force constants, by finite differences, in our DFT code, 5 runs (173 atoms): 185 to 256 s each on one H100.", "single points in r²SCAN, HSE06, DD-PBE0, HISS, with the search for lower states, in our DFT code, 2 runs (173 atoms): 41 to 69 s each on one H100."]}